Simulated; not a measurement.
{"material": "I4/mmm La₂BiO₂(101) on P2₁/c ZrO₂(110)", "family": "metals on semiconductors and insulators", "design": {"substrate": "ZrO2", "film": "La2BiO2", "fit": 1}, "method": "One abrupt interface between two stoichiometric slabs in vacuum, at 0 K, with the film strained to the substrate. Indices are on the axes of each space group's standard setting. Each crystal was relaxed beforehand in r²SCAN+rVV10 in VASP. The learned potential PET-MAD ranked its faces and endings, and with D3 chose the arrangement, and but for magnetic metals and some other magnets set the film's thinning and inner displacements and each slab's far face, which DFT holds as they are. r²SCAN+rVV10 in our DFT code (PAW, 480 eV, dipole correction) relaxed up to 6 Å on each side of the interface, and the same atoms of each slab alone, for up to three pairs of endings. The values are those of the pair with the highest work of separation less the cost of its two cuts, which is the potential's less what the bare slabs gain in DFT. Band edges are those of the unstrained bulk crystals in HSE06, plus any spin–orbit shift from r²SCAN in VASP, lined up by the atoms' potentials in each slab's middle, and followed to the interface along any field there.", "check_against_measurements": {"summary": "The barriers were compared with published measurements on 249 pairs, whatever face was measured and with a pair's two barriers related by its measured gap, and were 0.45 eV off for electrons and 0.53 for holes (root mean square), with the largest misses on wide gaps. Their differences between two substrates under one metal beat predicting none, though for electrons only narrowly without the gaps of over 5 eV, but those between two metals on one substrate didn't: they were 0.44 eV off against 0.38, though 70% of those measured at 0.2 eV or more had the right sign. The works were compared with those of 62 pairs, mostly from liquid drops on ceramics or glass and then raised by 28% (the median by which the solid metals' calculated surface energies exceed their liquids' measured surface tensions), and were 0.76 J/m² too high on average, most of all on nitrides, SiC and diamond, and their differences were worse than predicting none (1.04 against 0.54 J/m²). The dipole is unchecked. Where two metals' barriers were calculated to differ by 0.65 eV or more, the measured difference was typically a third of that, so a ranking of metals is the calculation's, and may not hold in real contacts. The 25 electron barriers that were calculated at 0.6 eV or less, with 1.5 eV or more for holes, were 0.5 eV too low on average. About a fifth of the library was added after this comparison: most of its magnets, ordered alloys and semimetals, every crystal of over 24 atoms, and those with Pr, Nd or a noble gas. Eleven electron barriers with those metals, seven of them Cr's, were then 0.77 eV off, or 0.43 without Cr on BN, which was 2.2 eV too low. Three more were stopped unfinished.", "properties": {"electron barrier": {"bar": "missed, with an error in a change of substrate of 0.63 eV, against a bar of 0.40 and 1.31 for predicting no change", "least_change_taken_as_resolved": "0.65 eV"}, "hole barrier": {"bar": "missed, with an error in a change of substrate of 0.80 eV, against a bar of 0.40 and 1.71 for predicting no change", "least_change_taken_as_resolved": "0.8 eV"}}, "failed": {"a barrier's change between two metals on one substrate": "an error of 0.44 eV, against a bar of 0.40 and 0.38 for predicting no change", "work of separation": "an error in a change of 1.04 J/m², against a bar of 0.45 and 0.54 for predicting no change"}}, "known_limit": "Against measurements of liquid metals on crystals with a gap, this method's works of separation did worse than predicting no change. They are those of ideal, clean faces, and can be many times the measured ones, above all on diamond, SiC and nitrides.", "warnings": ["Nothing tests how far the two crystals would react in time, or whether this interface could be grown. Other faces, endings or oxygen contents can give very different values."], "substrate": {"formula": "ZrO2", "space_group": "P2_1/c", "lattice_lengths_A": [5.141, 5.22, 5.318], "face": "(110)", "cells_in_the_ending": 1, "outer_planes_before_relaxing": "ZrO₃, Zr at 0.5 Å, O at 0.8 Å, O at 1.5 Å", "on_the_relaxed_bare_face": "each element's outermost atom lies at a depth of 0.0 Å for O and 0.4 Å for Zr", "hse06_gap_eV": 5.2, "r2scan_rvv10_gap_without_spin_orbit_coupling_eV": 4.13, "spin_orbit_coupling_included": true, "bare_ionisation_energy_eV": 6.92, "bare_electron_affinity_eV": 1.71}, "film": {"formula": "La2BiO2", "space_group": "I4/mmm", "lattice_lengths_A": [4.058, 4.058, 14.129], "face": "(101)", "cells_in_the_ending": 1, "outer_planes_before_relaxing": "O, La at 0.3 Å, La at 1.6 Å, O at 2.0 Å", "on_the_relaxed_bare_face": "each element's outermost atom lies at a depth of 0.0 Å for O, 0.4 Å for La and 2.7 Å for Bi", "note": "The lattice lengths are the unstrained crystal's, and the bare levels the strained film's.", "bare_work_function_eV": 2.22}, "fit": "4 cells of La₂BiO₂(101) on 3 of ZrO₂(110), with [1-3-1] along [1-1-1], in 116.1 Å² and 240 atoms; the film is strained by −0.1% and −2.5% in the plane and +1.7% along its normal", "values": {"electron_barrier_eV": 0.78, "hole_barrier_eV": 4.42, "work_of_separation_J_per_m2": 1.5, "shortest_distance_across_A": 2.01, "interface_dipole_eV": -0.27}, "standard_errors": {}, "definitions": {"electron_barrier_eV": "The substrate's conduction edge less the Fermi level.", "hole_barrier_eV": "The Fermi level less the substrate's valence edge.", "work_of_separation_J_per_m2": "The energy to part the interface into two relaxed slabs, with the film still strained.", "shortest_distance_across_A": "The shortest distance between an atom of the substrate and one of the film.", "interface_dipole_eV": "How far joining raises the film's levels against the substrate's, from where a common vacuum level puts them."}, "search": ["the learned potential PET-MAD, with D3's dispersion, relaxed 32 placings of 2 pairs of endings, and has a work of separation of 1.66 J/m² for this one", "ZrO₂ ends, before relaxing and in one cell of its face, in ZrO₃, Zr at 0.5 Å, O at 0.8 Å, O at 1.5 Å", "La₂BiO₂ ends, before relaxing and in one cell of its face, in O, La at 0.3 Å, La at 1.6 Å, O at 2.0 Å"], "other_endings": ["in the same DFT with La₂BiO₂ ending in Bi, O at 1.0 Å, La at 1.3 Å, La at 2.6 Å, which ranks 0.21 J/m² behind: electron barrier 1.70 eV, hole barrier 3.50 eV, dipole −0.13 eV and work of separation 1.28 J/m², with a bare work function of 3.29 eV for La₂BiO₂ and O–Zr nearest across (its joined cell's furthest atom, of Bi, moved 1.61 Å; less sure, for a rearranged joined cell and a slab that may have changed form)"], "bonding": "shortest distance across 2.01 Å (O–Zr, the film's atom first); contacts within 1.17 times their covalent radii and 0.7 Å of both atoms' shortest: O–Zr 3.4 per nm² at 2.01–2.27 Å, La–O 7.7 per nm² at 2.34–3.15 Å", "structure": {"cell_A": [[-6.149, 7.28, 0.0], [-9.806, -7.28, 0.0], [0.0, 0.0, 43.2]], "symbols": "O O O Zr Zr O O Zr Zr O O O O O O Zr Zr O O Zr Zr O O O O O O Zr Zr O O Zr Zr O O O O O O Zr Zr O O Zr Zr O O O O O O Zr Zr O O Zr Zr O O O O O O Zr Zr O O Zr Zr O O O O O O Zr Zr O O Zr Zr O O O O O O Zr Zr O O Zr Zr O O O O O O Zr Zr O O Zr Zr O O O O O O Zr Zr O O Zr Zr O O O O O O Zr Zr O O Zr Zr O O O O O O Zr Zr O O Zr Zr O O O O O O Zr Zr O O Zr Zr O O O O O O Zr Zr O O Zr Zr O O O O O O Zr Zr O O Zr Zr O O O Bi O La La O Bi O La La O Bi O La La O Bi O La La O Bi O La La O Bi O La La O Bi O La La O Bi O La La O Bi O La La O Bi O La La O Bi O La La O Bi O La La O", "substrate_atoms": 180, "positions_from_the_learned_potential_A": [[-7.86, 4.17, 7.54], [-4.23, -3.01, 7.6], [-1.4, -0.11, 7.67], [-9.2, 2.59, 7.92], [-2.95, -1.35, 8.04], [-9.33, 0.49, 7.88], [-5.56, 2.27, 9.04], [-6.53, 4.09, 9.17], [-5.7, 0.22, 9.32], [-8.2, 2.71, 9.57], [-4.43, -1.46, 9.63], [-7.94, 5.72, 9.75], [-6.9, 0.65, 11.1], [-9.55, 0.74, 11.18], [-6.54, 3.64, 11.27], [-3.04, -1.03, 11.41], [-8.27, 2.4, 11.61], [-9.2, 4.22, 11.85], [-4.79, -1.31, 12.58], [-5.68, 0.51, 12.89], [-4.79, -3.32, 13.08], [-2.13, -0.69, 13.19], [-9.71, 2.19, 13.3], [-7.05, 2.24, 13.35], [-6.91, 4.42, 14.74], [-9.57, 4.47, 14.8], [-5.68, 0.07, 14.91], [-8.34, 2.69, 15.01], [-2.13, -1.13, 15.2], [-8.34, 0.69, 15.51], [-10.11, 2.43, 16.22], [-4.85, -3.02, 16.53], [-10.11, 0.43, 16.72], [-7.45, 3.06, 16.83], [-3.56, -1.35, 16.94], [-7.05, 5.98, 16.99], [-6.08, 0.88, 18.38], [-8.74, 0.94, 18.44], [-4.85, -3.47, 18.54], [-2.19, -0.84, 18.65], [-7.45, 2.61, 18.84], [-8.34, 4.44, 19.15], [-3.93, -1.09, 19.89], [-10.19, 0.72, 20.13], [-10.1, 4.16, 20.29], [-1.29, -0.47, 20.52], [-8.88, 2.39, 20.61], [-6.22, 2.46, 20.63], [-6.06, 4.67, 21.95], [-8.68, 4.68, 22.05], [-10.3, 0.46, 22.18], [-7.46, 2.94, 22.27], [-1.24, -0.88, 22.58], [-7.48, 0.87, 22.73], [-9.09, 2.72, 23.76], [-3.97, -2.74, 23.59], [-9.14, 0.51, 23.82], [-6.36, 3.16, 24.01], [-2.74, -1.16, 24.22], [-6.09, 6.04, 24.3], [-12.34, -3.11, 7.54], [-5.06, 4.27, 7.6], [-12.04, -0.11, 7.67], [-3.88, 2.59, 7.92], [-13.59, -1.35, 8.04], [-4.01, 0.49, 7.88], [-10.05, -5.01, 9.04], [-11.02, -3.19, 9.17], [-0.38, 0.22, 9.32], [-2.88, 2.71, 9.57], [-5.26, 5.82, 9.63], [-12.43, -1.56, 9.75], [-1.58, 0.65, 11.1], [-4.23, 0.74, 11.18], [-11.03, -3.64, 11.27], [-13.68, -1.03, 11.41], [-2.95, 2.4, 11.61], [-3.88, 4.22, 11.85], [-5.62, 5.97, 12.58], [-10.16, -6.77, 12.89], [-5.62, 3.96, 13.08], [-12.77, -0.69, 13.19], [-4.39, 2.19, 13.3], [-11.54, -5.04, 13.35], [-11.4, -2.86, 14.74], [-4.25, 4.47, 14.8], [-0.36, 0.07, 14.91], [-3.02, 2.69, 15.01], [-12.77, -1.13, 15.2], [-3.02, 0.69, 15.51], [-4.79, 2.43, 16.22], [-5.68, 4.26, 16.53], [-4.79, 0.43, 16.72], [-11.94, -4.22, 16.83], [-14.2, -1.35, 16.94], [-11.54, -1.3, 16.99], [-0.76, 0.88, 18.38], [-3.42, 0.94, 18.44], [-5.68, 3.81, 18.54], [-12.82, -0.84, 18.65], [-11.94, -4.67, 18.84], [-12.82, -2.84, 19.15], [-14.58, -1.09, 19.9], [-4.86, 0.72, 20.1], [-4.77, 4.16, 20.29], [-11.93, -0.5, 20.49], [-3.55, 2.39, 20.62], [-10.7, -4.83, 20.65], [-10.54, -2.6, 21.95], [-13.19, -2.62, 22.04], [-4.94, 0.38, 22.15], [-11.93, -4.33, 22.31], [-11.93, -0.88, 22.56], [-2.19, 0.93, 22.85], [-3.69, 2.75, 23.83], [-4.82, 4.51, 23.6], [-3.98, 0.52, 23.84], [-10.99, -3.88, 24.14], [-13.36, -1.26, 24.24], [-10.56, -1.04, 24.21], [-7.03, -3.11, 7.54], [-9.54, -3.01, 7.6], [-6.72, -0.11, 7.67], [-8.37, -4.69, 7.92], [-8.27, -1.35, 8.04], [-14.65, 0.49, 7.88], [-10.88, 2.27, 9.04], [-5.7, -3.19, 9.17], [-11.02, 0.22, 9.32], [-7.37, -4.57, 9.57], [-9.75, -1.46, 9.63], [-7.11, -1.56, 9.75], [-12.22, 0.65, 11.1], [-14.87, 0.74, 11.18], [-5.71, -3.64, 11.27], [-8.36, -1.03, 11.41], [-7.43, -4.88, 11.61], [-8.37, -3.06, 11.85], [-10.11, -1.31, 12.58], [-11.0, 0.51, 12.89], [-10.11, -3.32, 13.08], [-7.45, -0.69, 13.19], [-8.88, -5.09, 13.3], [-12.37, 2.24, 13.35], [-6.08, -2.86, 14.74], [-8.74, -2.81, 14.8], [-10.99, 0.07, 14.91], [-7.51, -4.58, 15.01], [-7.45, -1.13, 15.2], [-13.65, 0.69, 15.51], [-9.28, -4.85, 16.22], [-10.16, -3.02, 16.53], [-9.28, -6.85, 16.72], [-6.62, -4.22, 16.83], [-8.88, -1.35, 16.94], [-6.22, -1.3, 16.99], [-11.4, 0.88, 18.38], [-14.06, 0.94, 18.44], [-10.16, -3.47, 18.54], [-7.51, -0.84, 18.65], [-6.62, -4.67, 18.84], [-7.5, -2.84, 19.15], [-9.24, -1.09, 19.92], [-9.34, -6.56, 20.17], [-9.25, -3.13, 20.29], [-6.58, -0.52, 20.47], [-8.05, -4.91, 20.62], [-11.56, 2.46, 20.65], [-5.22, -2.62, 21.95], [-7.87, -2.69, 22.06], [-9.36, -6.92, 22.29], [-6.63, -4.41, 22.38], [-6.58, -0.99, 22.51], [-12.93, 0.89, 22.81], [-8.29, -4.51, 23.96], [-9.35, -2.75, 23.62], [-14.58, 0.5, 24.09], [-5.53, -4.04, 24.11], [-8.01, -1.23, 24.16], [-5.27, -1.16, 24.18], [-8.72, 1.89, 35.66], [-6.65, -1.58, 35.55], [-6.81, 4.64, 35.37], [-6.67, -0.07, 33.8], [-8.66, -1.29, 33.46], [-8.72, 2.69, 32.73], [-6.67, -0.71, 31.46], [-8.65, -1.9, 31.2], [-6.65, 1.0, 29.86], [-8.67, -0.15, 29.51], [-8.58, 3.85, 28.41], [-6.68, 0.33, 27.52], [-8.73, -0.77, 27.31], [-6.76, 2.16, 26.05], [-8.87, 1.01, 25.78], [-4.73, 1.89, 35.66], [-2.66, -1.58, 35.55], [-12.63, -2.64, 35.37], [-2.68, -0.07, 33.8], [-4.67, -1.29, 33.46], [-4.73, 2.69, 32.73], [-2.68, -0.71, 31.46], [-4.66, -1.9, 31.2], [-2.64, 1.04, 29.86], [-4.63, -0.12, 29.46], [-5.16, 3.88, 28.35], [-2.56, 0.55, 27.45], [-4.6, -0.69, 27.21], [-2.36, 2.4, 25.96], [-4.58, 1.13, 25.69], [-10.55, -5.39, 35.66], [-4.82, 5.7, 35.55], [-8.64, -2.64, 35.37], [-14.65, -0.07, 33.8], [-6.83, 5.99, 33.46], [-10.55, -4.59, 32.73], [-14.64, -0.71, 31.46], [-6.82, 5.38, 31.2], [-8.53, -6.23, 30.02], [-0.7, -0.13, 29.53], [-10.72, -3.38, 28.53], [-14.66, 0.55, 27.76], [-6.78, 6.64, 27.13], [-8.44, -4.75, 26.55], [-10.0, -6.14, 25.55], [-12.71, 1.89, 35.66], [-10.63, -1.58, 35.55], [-4.65, -2.64, 35.37], [-10.66, -0.07, 33.8], [-12.65, -1.29, 33.46], [-6.56, -4.59, 32.73], [-10.65, -0.71, 31.46], [-12.64, -1.9, 31.2], [-10.7, 1.02, 29.92], [-12.68, -0.15, 29.57], [-6.23, -3.42, 28.57], [-10.78, 0.39, 27.6], [-12.76, -0.75, 27.3], [-10.95, 2.18, 26.13], [-13.01, 1.06, 25.72]], "relaxed_positions_A": [[-7.86, 4.17, 7.54], [-4.23, -3.01, 7.6], [-1.4, -0.11, 7.67], [-9.2, 2.59, 7.92], [-2.95, -1.35, 8.04], [-9.33, 0.49, 7.88], [-5.56, 2.27, 9.04], [-6.53, 4.09, 9.17], [-5.7, 0.22, 9.32], [-8.2, 2.71, 9.57], [-4.43, -1.46, 9.63], [-7.94, 5.72, 9.75], [-6.9, 0.65, 11.1], [-9.55, 0.74, 11.18], [-6.54, 3.64, 11.27], [-3.04, -1.03, 11.41], [-8.27, 2.4, 11.61], [-9.2, 4.22, 11.85], [-4.79, -1.31, 12.58], [-5.68, 0.51, 12.89], [-4.79, -3.32, 13.08], [-2.13, -0.69, 13.19], [-9.71, 2.19, 13.3], [-7.05, 2.24, 13.35], [-6.91, 4.42, 14.74], [-9.57, 4.47, 14.8], [-5.68, 0.07, 14.91], [-8.34, 2.69, 15.01], [-2.13, -1.13, 15.2], [-8.34, 0.69, 15.51], [-10.11, 2.43, 16.22], [-4.85, -3.02, 16.53], [-10.11, 0.43, 16.72], [-7.45, 3.06, 16.83], [-3.56, -1.35, 16.94], [-7.05, 5.98, 16.99], [-6.08, 0.88, 18.38], [-8.74, 0.94, 18.44], [-4.85, -3.47, 18.54], [-2.19, -0.84, 18.65], [-7.45, 2.61, 18.84], [-8.34, 4.44, 19.15], [-3.95, -1.1, 19.86], [-10.2, 0.71, 20.15], [-10.1, 4.15, 20.32], [-1.3, -0.48, 20.5], [-8.88, 2.39, 20.58], [-6.22, 2.46, 20.62], [-6.06, 4.65, 21.97], [-8.69, 4.68, 22.04], [-10.3, 0.46, 22.17], [-7.46, 2.93, 22.29], [-1.24, -0.89, 22.59], [-7.49, 0.87, 22.69], [-9.11, 2.7, 23.7], [-3.97, -2.74, 23.62], [-9.13, 0.51, 23.83], [-6.38, 3.15, 24.02], [-2.73, -1.14, 24.2], [-6.1, 6.04, 24.28], [-12.34, -3.11, 7.54], [-5.06, 4.27, 7.6], [-12.04, -0.11, 7.67], [-3.88, 2.59, 7.92], [-13.59, -1.35, 8.04], [-4.01, 0.49, 7.88], [-10.05, -5.01, 9.04], [-11.02, -3.19, 9.17], [-0.38, 0.22, 9.32], [-2.88, 2.71, 9.57], [-5.26, 5.82, 9.63], [-12.43, -1.56, 9.75], [-1.58, 0.65, 11.1], [-4.23, 0.74, 11.18], [-11.03, -3.64, 11.27], [-13.68, -1.03, 11.41], [-2.95, 2.4, 11.61], [-3.88, 4.22, 11.85], [-5.62, 5.97, 12.58], [-10.16, -6.77, 12.89], [-5.62, 3.96, 13.08], [-12.77, -0.69, 13.19], [-4.39, 2.19, 13.3], [-11.54, -5.04, 13.35], [-11.4, -2.86, 14.74], [-4.25, 4.47, 14.8], [-0.36, 0.07, 14.91], [-3.02, 2.69, 15.01], [-12.77, -1.13, 15.2], [-3.02, 0.69, 15.51], [-4.79, 2.43, 16.22], [-5.68, 4.26, 16.53], [-4.79, 0.43, 16.72], [-11.94, -4.22, 16.83], [-14.2, -1.35, 16.94], [-11.54, -1.3, 16.99], [-0.76, 0.88, 18.38], [-3.42, 0.94, 18.44], [-5.68, 3.81, 18.54], [-12.82, -0.84, 18.65], [-11.94, -4.67, 18.84], [-12.82, -2.84, 19.15], [-14.6, -1.1, 19.87], [-4.86, 0.71, 20.12], [-4.77, 4.16, 20.32], [-11.94, -0.51, 20.47], [-3.56, 2.39, 20.59], [-10.7, -4.82, 20.64], [-10.55, -2.61, 21.97], [-13.21, -2.62, 22.04], [-4.95, 0.38, 22.14], [-11.93, -4.33, 22.33], [-11.92, -0.89, 22.58], [-2.19, 0.93, 22.81], [-3.71, 2.72, 23.79], [-4.82, 4.49, 23.64], [-3.98, 0.52, 23.84], [-11.0, -3.92, 24.11], [-13.35, -1.26, 24.24], [-10.56, -1.02, 24.21], [-7.03, -3.11, 7.54], [-9.54, -3.01, 7.6], [-6.72, -0.11, 7.67], [-8.37, -4.69, 7.92], [-8.27, -1.35, 8.04], [-14.65, 0.49, 7.88], [-10.88, 2.27, 9.04], [-5.7, -3.19, 9.17], [-11.02, 0.22, 9.32], [-7.37, -4.57, 9.57], [-9.75, -1.46, 9.63], [-7.11, -1.56, 9.75], [-12.22, 0.65, 11.1], [-14.87, 0.74, 11.18], [-5.71, -3.64, 11.27], [-8.36, -1.03, 11.41], [-7.43, -4.88, 11.61], [-8.37, -3.06, 11.85], [-10.11, -1.31, 12.58], [-11.0, 0.51, 12.89], [-10.11, -3.32, 13.08], [-7.45, -0.69, 13.19], [-8.88, -5.09, 13.3], [-12.37, 2.24, 13.35], [-6.08, -2.86, 14.74], [-8.74, -2.81, 14.8], [-10.99, 0.07, 14.91], [-7.51, -4.58, 15.01], [-7.45, -1.13, 15.2], [-13.65, 0.69, 15.51], [-9.28, -4.85, 16.22], [-10.16, -3.02, 16.53], [-9.28, -6.85, 16.72], [-6.62, -4.22, 16.83], [-8.88, -1.35, 16.94], [-6.22, -1.3, 16.99], [-11.4, 0.88, 18.38], [-14.06, 0.94, 18.44], [-10.16, -3.47, 18.54], [-7.51, -0.84, 18.65], [-6.62, -4.67, 18.84], [-7.5, -2.84, 19.15], [-9.26, -1.1, 19.89], [-9.34, -6.57, 20.2], [-9.25, -3.13, 20.33], [-6.59, -0.53, 20.45], [-8.06, -4.91, 20.59], [-11.56, 2.47, 20.63], [-5.22, -2.64, 21.96], [-7.88, -2.69, 22.05], [-9.37, -6.92, 22.26], [-6.64, -4.42, 22.41], [-6.58, -0.99, 22.52], [-12.93, 0.87, 22.77], [-8.3, -4.55, 23.88], [-9.34, -2.75, 23.68], [-14.58, 0.5, 24.1], [-5.54, -4.05, 24.1], [-8.0, -1.21, 24.14], [-5.28, -1.15, 24.17], [-8.69, 1.84, 35.62], [-6.61, -1.63, 35.51], [-6.77, 4.6, 35.33], [-6.63, -0.12, 33.76], [-8.62, -1.34, 33.42], [-8.69, 2.64, 32.7], [-6.63, -0.76, 31.43], [-8.62, -1.95, 31.16], [-6.63, 0.99, 29.88], [-8.64, -0.15, 29.49], [-8.74, 3.83, 28.35], [-6.66, 0.32, 27.5], [-8.7, -0.8, 27.29], [-6.73, 2.19, 26.13], [-8.83, 1.05, 25.76], [-4.7, 1.84, 35.62], [-2.62, -1.63, 35.51], [-12.59, -2.68, 35.33], [-2.65, -0.12, 33.76], [-4.63, -1.34, 33.42], [-4.7, 2.64, 32.7], [-2.64, -0.76, 31.43], [-4.63, -1.95, 31.16], [-2.6, 1.0, 29.86], [-4.61, -0.13, 29.45], [-4.74, 3.8, 28.28], [-2.51, 0.47, 27.41], [-4.59, -0.73, 27.22], [-2.35, 2.36, 26.0], [-4.56, 1.11, 25.68], [-10.52, -5.44, 35.62], [-4.78, 5.65, 35.51], [-8.6, -2.68, 35.33], [-14.61, -0.12, 33.76], [-6.79, 5.94, 33.42], [-10.52, -4.64, 32.7], [-14.61, -0.76, 31.43], [-6.79, 5.33, 31.16], [-8.48, -6.26, 30.0], [-0.67, -0.19, 29.5], [-10.64, -3.44, 28.62], [-14.64, 0.48, 27.73], [-6.74, 6.55, 27.15], [-8.43, -4.76, 26.54], [-9.97, -6.18, 25.52], [-12.68, 1.84, 35.62], [-10.6, -1.63, 35.51], [-4.61, -2.68, 35.33], [-10.62, -0.12, 33.76], [-12.61, -1.34, 33.42], [-6.53, -4.64, 32.7], [-10.62, -0.76, 31.43], [-12.61, -1.95, 31.16], [-10.67, 1.01, 29.92], [-12.64, -0.16, 29.53], [-6.41, -3.42, 28.66], [-10.75, 0.36, 27.56], [-12.72, -0.77, 27.24], [-10.92, 2.2, 26.15], [-13.02, 1.05, 25.66]], "largest_force_eV_per_A": 0.069}, "run_times": ["structure search with the learned potential PET-MAD and D3 (240 atoms): 582 s on 16 vCPUs (AMD EPYC).", "r²SCAN+rVV10 potentials and edges of a bulk crystal in our DFT code (12 atoms): 6 s on 16 vCPUs (AMD EPYC).", "HSE06 band edges of a bulk crystal in our DFT code (12 atoms): 7 s on 16 vCPUs (AMD EPYC).", "r²SCAN+rVV10 relaxation of a slab in our DFT code, 5 runs (60 to 240 atoms): 151 to 1,841 s each on 16 vCPUs (Intel Xeon).", "r²SCAN+rVV10 single point of a slab in our DFT code, 2 runs (240 atoms): 311 to 463 s each on 60 vCPUs (AMD EPYC, Intel Xeon).", "r²SCAN+rVV10 single point of a slab in our DFT code, 3 runs (60 to 180 atoms): 106 to 342 s each on 16 vCPUs (Intel Xeon)."]}